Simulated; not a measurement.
{"subject": "Segregation of Pd to the Σ9 (114)[1-10] symmetric tilt boundary of Mo (bcc)", "series": ["Guests at the Σ9 (114)[1-10] symmetric tilt boundary of Mo (bcc), in which the guest changes", "Pd at the grain boundaries of Mo (bcc), in which the boundary changes", "Pd at the Σ9 (114)[1-10] symmetric tilt boundary of bcc metals, in which the host changes"], "method": "Plane-wave PAW r²SCAN, at a cutoff of 450 eV, with no spin–orbit coupling, zero-point energy or entropy. The periodic cell has 144 sites and one guest for every 0.84 nm² of the boundary, 8.9 Å from its images. Its size is fixed, and its second boundary, whose atoms are held, is 13.6 Å away. The learned potential PET-MAD proposed forms at the boundary from 25 starts. r²SCAN relaxed 6 of those forms, mostly the likeliest to be lowest. The perfect crystal, in a cell of 128 sites, was searched likewise. The starts had the guest both on sites and in holes, and an atom that it replaces goes to the perfect crystal. A guest beside a vacancy wasn't tried, and a large one may lie lower there. Relaxations ran to 0.015 eV/Å, looser than the program's default, on 5 k-points with a Gaussian smearing of 0.25 eV. Each energy is a single point on 24 k-points, at a smearing of 0.15 eV, with a search for lower electronic states, extrapolated to no smearing. In those the program solves a few k-points and interpolates to the rest, which isn't its default, and the search's trials take a coarser mesh. The other cells' meshes are about as dense. The other methods are such single points on r²SCAN's lowest structures, scaled to their own volume of Mo: PBEsol (360 eV, lengths × 0.9932) and RPBE (360 eV, lengths × 1.008). Neighbours are an element's atoms up to 1.25 times as far as its nearest. A segregation energy is a form's energy less that of the guest's lowest form in the perfect crystal, so a negative one means that the boundary binds it. Whether the guest would dissolve or precipitate isn't tested.", "known_errors": "In our tests on 14 cases in metals, twice the area moved the lowest segregation energy by 0.04 eV on average (6% of the mean size, and at most 0.20 eV), and the change in the work of separation by 0.05 eV on average (5% of the mean size, and at most 0.39 eV). Harder searches on other potentials found a form over 0.05 eV lower, in the bulk or at the boundary, in none of 40 random cases, and on the faces in 1 of 40.", "lab_check": "This sort missed its lab check, of segregation energies in metals. Differences between guests' enthalpies in one metal were off by 0.43 eV, or 139% of their measured size. The median of three of our higher-energy boundaries stood for a polycrystal. Ours is the lowest site's energy at 0 K, while a measurement is made hot, and averages over many sites.", "clean_boundary": {"method": "r²SCAN", "crystal": "bcc", "sigma": 9, "disorientation_deg": 38.94, "energy_J_m2": 2.092, "excess_volume_A": 0.28, "work_of_separation_J_m2": 4.62, "roomiest_hole_radius_A": 2.16, "roomiest_hole_radius_in_the_bulk_A": 1.76, "repeat_in_coincidence_cells": 1, "found_by": "A search of 4,079 trials on interatomic potentials, ranked by the learned PET-MAD, varied the grains' slide, the boundary's number of atoms and its repeat, at the crystal's composition. r²SCAN relaxed the lowest candidates, and this is the lowest of those that ended soundly, or the simplest that ties with it."}, "in_the_perfect_crystal": [{"form": "in place of Mo", "r²SCAN": {"site_without_the_guest": {"neighbours": "14 Mo at a mean 2.91 Å", "Voronoi_volume_A3": 15.6}, "guest_to_neighbours_A": {"Mo": [2.78, 2.78, 2.78, 2.78, 2.78, 2.78, 2.78, 2.78, 3.1, 3.1, 3.1, 3.1, 3.1, 3.11]}, "guest_Voronoi_volume_A3": 16.1, "largest_move_of_the_host_A": 0.05, "guest_Bader_charge_e": -0.88}}], "at_the_boundary": [{"form": "in place of Mo, on the plane (the tightest site)", "such_places_per_nm2": 4.75, "r²SCAN": {"site_without_the_guest": {"neighbours": "11 Mo at a mean 2.78 Å", "Voronoi_volume_A3": 15.1}, "guest_to_neighbours_A": {"Mo": [2.55, 2.6, 2.68, 2.68, 2.7, 2.7, 2.76, 2.9, 2.92, 2.98, 2.98]}, "guest_Voronoi_volume_A3": 15.1, "largest_move_of_the_host_A": 0.17, "guest_Bader_charge_e": -1.12, "segregation_energy_eV": -1.1}}, {"form": "in place of Mo, 0.3 Å from the plane (the roomiest site)", "such_places_per_nm2": 4.75, "r²SCAN": {"site_without_the_guest": {"neighbours": "12 Mo at a mean 3.05 Å", "Voronoi_volume_A3": 19.3}, "guest_to_neighbours_A": {"Mo": [2.73, 2.91, 2.94, 2.98, 2.98, 3.06, 3.06, 3.08, 3.08, 3.13, 3.23, 3.33, 3.33]}, "guest_Voronoi_volume_A3": 19.6, "largest_move_of_the_host_A": 0.12, "guest_Bader_charge_e": -0.59, "segregation_energy_eV": -1.03}}, {"form": "in place of Mo, 1.5 Å from the plane", "such_places_per_nm2": 4.75, "r²SCAN": {"site_without_the_guest": {"neighbours": "13 Mo at a mean 2.89 Å", "Voronoi_volume_A3": 15.7}, "guest_to_neighbours_A": {"Mo": [2.56, 2.67, 2.68, 2.72, 2.73, 2.75, 2.77, 2.89, 2.97, 2.97, 3.0]}, "guest_Voronoi_volume_A3": 16.0, "largest_move_of_the_host_A": 0.49, "guest_Bader_charge_e": -1.01, "segregation_energy_eV": -0.86}}, {"form": "in place of Mo, 1.3 Å from the plane", "such_places_per_nm2": 4.75, "r²SCAN": {"site_without_the_guest": {"neighbours": "11 Mo at a mean 2.84 Å", "Voronoi_volume_A3": 16.3}, "guest_to_neighbours_A": {"Mo": [2.56, 2.68, 2.68, 2.73, 2.73, 2.73, 2.77, 2.93, 2.98, 2.99, 3.03]}, "guest_Voronoi_volume_A3": 16.1, "largest_move_of_the_host_A": 0.37, "guest_Bader_charge_e": -0.99, "segregation_energy_eV": -0.81}}, {"form": "in place of Mo, 1.9 Å from the plane", "such_places_per_nm2": 4.75, "r²SCAN": {"site_without_the_guest": {"neighbours": "9 Mo at a mean 2.82 Å", "Voronoi_volume_A3": 16.7}, "guest_to_neighbours_A": {"Mo": [2.57, 2.63, 2.72, 2.75, 2.76, 2.9, 3.02, 3.02, 3.16]}, "guest_Voronoi_volume_A3": 17.4, "largest_move_of_the_host_A": 0.12, "guest_Bader_charge_e": -0.86, "segregation_energy_eV": -0.72}}, {"form": "in place of Mo, 2.1 Å from the plane", "such_places_per_nm2": 4.75, "r²SCAN": {"site_without_the_guest": {"neighbours": "13 Mo at a mean 2.90 Å", "Voronoi_volume_A3": 16.2}, "guest_to_neighbours_A": {"Mo": [2.59, 2.63, 2.74, 2.75, 2.75, 2.88, 3.03, 3.03, 3.15, 3.21, 3.21]}, "guest_Voronoi_volume_A3": 17.5, "largest_move_of_the_host_A": 0.52, "guest_Bader_charge_e": -0.85, "segregation_energy_eV": -0.69}}], "lowest_form": {"segregation_energy_eV": {"r²SCAN": -1.1, "PBEsol": -1.04, "RPBE": -0.95}, "agreement": "The methods agree on the sign. In r²SCAN, PBEsol and RPBE the boundary binds the guest. They span 0.15 eV, or 14% of the largest."}, "cohesion": {"method": "The cell is parted at the weakest cut that was found for the clean boundary (others may be as weak) by 13 Å of vacuum, with a dipole correction, and relaxed. The change in the work of separation is the guest's energy on the faces less that in its lowest form at the boundary (Rice and Wang's measure), so a positive one strengthens it and a negative one embrittles it. This is ideal brittle parting, with no plasticity, and it matters only as far as the guest gathers there. r²SCAN relaxed 3 of the potential's forms on the faces.", "lab_check": "This sort passed its lab check, of the sign of a guest's effect on cohesion in metals. Most of those measurements are loose, and the size of the change is unchecked.", "with_the_guest_in_its_lowest_form_on_or_just_under_either_face": {"form": "added, 0.8 Å beyond the outermost plane of a face", "r²SCAN": {"guest_to_neighbours_A": {"Mo": [2.67, 2.73, 2.73, 2.81, 3.0, 3.04, 3.04]}, "largest_move_of_the_host_A": 0.07, "guest_Bader_charge_e": -0.75, "change_in_work_function_eV": 0.21, "segregation_energy_eV": -1.98}, "change_in_work_of_separation_eV_per_guest": {"r²SCAN": -0.88, "PBEsol": -0.8, "RPBE": -1.02}, "at_this_coverage": {"r²SCAN": {"J_m2": -0.17, "percent_of_the_clean_work": -3.6}}, "agreement": "The methods agree on the sign. In r²SCAN, PBEsol and RPBE it lowers the work of separation of the boundary. They span 0.22 eV, or 22% of the largest."}, "with_the_guest_left_where_that_cut_finds_it": {"form": "in place of Mo, in the outermost plane of a face", "r²SCAN": {"site_without_the_guest": {"neighbours": "5 Mo at a mean 2.65 Å"}, "guest_to_neighbours_A": {"Mo": [2.61, 2.71, 2.71, 2.75, 2.93, 3.12, 3.12]}, "largest_move_of_the_host_A": 0.13, "guest_Bader_charge_e": -0.79, "change_in_work_function_eV": 0.08, "segregation_energy_eV": -1.89}, "change_in_work_of_separation_eV_per_guest": {"r²SCAN": -0.79, "PBEsol": -0.75, "RPBE": -0.91}, "at_this_coverage": {"r²SCAN": {"J_m2": -0.15, "percent_of_the_clean_work": -3.3}}, "agreement": "The methods agree on the sign. In r²SCAN, PBEsol and RPBE it lowers the work of this parting, which isn't the easiest. They span 0.16 eV, or 18% of the largest."}}, "structure": {"about": "The lowest form at the boundary, relaxed in r²SCAN, in Å, from the guest outwards. The boundary is normal to z.", "cell": [[8.912, 0.0, 0.0], [0.0, 9.452, 0.0], [0.0, 0.0, 27.294]], "atoms": "Pd 0.00 0.00 0.00; Mo 0.00 -1.55 -2.02; Mo 0.00 -1.63 2.02; Mo -2.25 0.52 1.37; Mo 2.24 0.52 1.37; Mo -2.26 0.66 -1.30; Mo 2.27 0.66 -1.30; Mo 0.00 2.75 0.11; Mo 0.00 1.14 -2.67; Mo 0.00 1.05 2.72; Mo 2.16 -2.03 0.28; Mo -2.16 -2.03 0.28; Mo 2.22 -0.97 -3.40; Mo -2.22 -0.97 -3.40; Mo 2.22 -1.07 3.48; Mo -2.23 -1.07 3.48; Mo 0.00 -4.06 -1.33; Mo 2.23 3.09 2.00; Mo -2.23 3.09 2.00; Mo 2.23 3.19 -1.98; Mo -2.23 3.19 -1.98; Mo 0.00 -4.18 1.41; Mo -4.45 0.04 0.01; Mo 0.00 -0.43 -4.92; Mo 0.00 -0.53 4.97; Mo -2.23 -3.57 -2.71; Mo 2.23 -3.57 -2.71; Mo 2.22 1.69 -4.19; Mo -2.22 1.69 -4.19; Mo 0.00 3.65 3.48; Mo 2.23 1.58 4.26; Mo -2.23 1.58 4.26; Mo 0.00 3.75 -3.41; Mo 2.22 -3.66 2.78; Mo -2.23 -3.66 2.78; Mo 4.46 -1.54 -2.01; Mo 4.45 -1.63 2.02; Mo -2.22 -4.69 0.02; Mo 2.22 -4.69 0.02; Mo 4.45 2.68 0.24; Mo 0.00 -3.04 -4.23; Mo 0.00 -3.16 4.30; Mo 4.46 1.17 -2.74; Mo 4.46 1.06 2.81; Mo 0.00 2.19 -5.67; Mo 0.00 2.08 5.72; Mo -4.46 -4.07 -1.33; Mo 4.45 -4.18 1.38; Mo 2.23 -2.53 -5.68; Mo -2.23 -2.53 -5.68; Mo 4.45 -0.43 -4.92; Mo 2.23 -2.64 5.74; Mo -2.23 -2.64 5.74; Mo 4.45 -0.54 4.98; Mo 4.45 3.66 3.47; Mo 2.22 0.08 -6.38; Mo -2.22 0.08 -6.38; Mo 4.46 3.76 -3.42; Mo 2.22 -0.02 6.45; Mo -2.23 -0.02 6.45; Mo 4.46 -3.03 -4.21; Mo 2.23 4.18 4.98; Mo -2.23 4.18 4.98; Mo 2.23 4.29 -4.92; Mo -2.23 4.29 -4.92; Mo 4.46 -3.14 4.28; Mo 0.00 -2.00 -7.18; Mo 0.00 -2.11 7.25; Mo 4.46 2.20 -5.69; Mo 4.46 2.09 5.75; Mo 0.00 -4.64 -6.39; Mo 0.00 0.62 -7.90; Mo 0.00 0.51 7.95; Mo 0.00 4.70 6.46; Mo 2.23 2.73 -7.18; Mo -2.23 2.73 -7.18; Mo 2.23 2.62 7.24; Mo -2.23 2.62 7.25; Mo 4.46 -2.00 -7.18; Mo 4.45 -2.10 7.25; Mo -2.23 -1.48 -8.66; Mo 2.23 -1.48 -8.66; Mo 4.45 -4.64 -6.39; Mo 4.46 0.62 -7.90; Mo 2.23 -1.60 8.71; Mo -2.23 -1.60 8.71; Mo 4.46 0.50 7.95; Mo 4.46 4.70 6.45; Mo -2.23 -4.11 -7.89; Mo 2.23 -4.11 -7.90; Mo 0.00 3.25 -8.66; Mo 0.00 3.13 8.71; Mo 2.23 -4.22 7.96; Mo -2.23 -4.22 7.96; Mo 2.23 1.12 -9.36; Mo -2.23 1.12 -9.36; Mo 2.23 1.01 9.43; Mo -2.23 1.01 9.43; Mo 0.00 -3.60 -9.36; Mo 0.00 -3.72 9.43; Mo 0.00 -0.95 -10.16; Mo -4.46 3.25 -8.66; Mo 4.46 3.13 8.71; Mo 0.00 -1.06 10.22; Mo 0.00 1.65 -10.85; Mo 4.45 -3.61 -9.36; Mo 0.00 1.55 10.93; Mo -2.23 3.78 -10.15; Mo 2.23 3.78 -10.15; Mo 4.45 -3.72 9.43; Mo 2.23 3.67 10.22; Mo -2.23 3.67 10.22; Mo 4.46 -0.95 -10.16; Mo 4.45 -1.06 10.22; Mo -2.23 -3.08 -10.85; Mo 2.23 -3.08 -10.85; Mo 2.23 -3.18 10.93; Mo -2.23 -3.18 10.93; Mo -2.23 -0.39 -11.62; Mo 2.23 -0.39 -11.62; Mo 4.46 1.65 -10.85; Mo 2.23 -0.48 11.64; Mo -2.23 -0.48 11.64; Mo 4.45 1.54 10.93; Mo 0.00 4.24 11.64; Mo 0.00 4.34 -11.62; Mo 0.00 -2.55 -12.25; Mo 0.00 -2.66 12.32; Mo 2.23 2.18 -12.25; Mo -2.23 2.18 -12.25; Mo 2.23 2.07 12.32; Mo -2.23 2.07 12.32; Mo 4.45 4.24 11.64; Mo 4.46 4.34 -11.63; Mo 4.45 -2.55 -12.25; Mo 4.45 -2.66 12.32; Mo 0.00 0.06 -13.41; Mo 0.00 2.69 -13.64; Mo 2.23 -2.04 -13.64; Mo -2.23 -2.04 -13.64; Mo 4.45 0.06 -13.41; Mo 2.23 -4.67 -13.41; Mo -2.23 -4.67 -13.41; Mo 4.45 2.69 -13.64"}, "run_times": ["relaxations with the learned potential PET-MAD, which propose the guest's sites, 3 runs (128 to 144 atoms): 101 to 129 s each on 16 vCPUs (AMD EPYC, Intel Xeon).", "r²SCAN relaxation, 14 runs (128 to 144 atoms): 177 to 1,426 s each on 8 vCPUs (AMD EPYC, Intel Xeon).", "r²SCAN single point, with a search for lower electronic states, in the DFT code, 2 runs (128 atoms): 340 to 612 s each on 16 vCPUs (AMD EPYC, Intel Xeon).", "PBEsol stresses of the perfect crystal, for its lattice, in the DFT code (1 atoms): 5 s on 16 vCPUs (AMD EPYC).", "PBEsol single point, with a search for lower electronic states, in the DFT code (128 atoms): 266 s on 16 vCPUs (Intel Xeon).", "PBEsol single point, with a search for lower electronic states, in the DFT code, 3 runs (128 to 144 atoms): 25 to 35 s each on one H200.", "RPBE stresses of the perfect crystal, for its lattice, in the DFT code (1 atoms): 4 s on 16 vCPUs (AMD EPYC).", "RPBE single point, with a search for lower electronic states, in the DFT code (128 atoms): 172 s on 16 vCPUs (AMD EPYC).", "RPBE single point, with a search for lower electronic states, in the DFT code (128 atoms): 15 s on one H200.", "r²SCAN single point, with a search for lower electronic states, in the DFT code (144 atoms): 48 s on one H200.", "r²SCAN single point, with a search for lower electronic states, in the DFT code, 9 runs (144 to 145 atoms): 52 to 102 s each on one H100.", "PBEsol single point, with a search for lower electronic states, in the DFT code, 3 runs (144 to 145 atoms): 27 to 44 s each on one H100.", "RPBE single point, with a search for lower electronic states, in the DFT code, 5 runs (144 to 145 atoms): 34 to 53 s each on one H100.", "r²SCAN relaxation (144 atoms): 19 s on one H200.", "r²SCAN relaxation, 4 runs (144 to 145 atoms): 23 to 31 s each on one H100."]}